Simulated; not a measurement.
{"formula": "Sc6Ru2Al", "space_group": "Immm", "property": "orbital make-up of the electronic states", "method": {"name": "r²SCAN, with Löwdin's projections of the states", "program": "our DFT code", "known_error": "In our tests on 61 crystals, our DFT code and VASP agreed within 0.05 eV on a centre and 1 point on a share nine times in ten, but another choice of orbitals often changes a share by 10 to 60% of itself, and typically moves a centre by 0.1 eV, or by 0.3 for an early metal's d and 0.7 for a metal's p."}, "notes": ["Our DFT code projects the states on free atoms' orbitals, made orthogonal by Löwdin's method, and our own script averages over energy, so counts and shares are approximate.", "A shell's centre is the mean energy of the middle 80% of its filled states, over all its element's atoms, and its marks are the means around their 10% and 90% points. Its count includes its share of the bonds, so a formally empty shell has one too.", "Energies are from the Fermi level, and states are counted down to −12 eV, or −17 for Sc 3d and Al 3p. A shell may have gaps between its marks, so its centre is a mean and needn't be a level. Weight in a distant band can pull a mark far out, and the centre too.", "Densities of states are of both spins, and are converged to about 5%, except beside narrow peaks and in dips. Those at the Fermi level are averaged over about 0.1 eV, so beside a steep edge they take in its tail.", "The rest of the states lies in shells that aren't named, such as most elements' outer s, or in no orbital, as between the atoms. Most metals' empty p shells aren't projected on, so their neighbours' counts and shares take in part of that weight.", "The d shell of Sc is wide enough to take in part of the neighbours' states, so its weight in the filled states and at the Fermi level can be too high."], "structure": {"cell": {"a": 8.672, "b": 8.764, "c": 9.801}, "sites": [["Sc", "8l", 0, 0.2983, 0.2411], ["Sc", "8m", 0.1925, 0, 0.1685], ["Sc", "8n", 0.2866, 0.3181, 0], ["Ru", "4g", 0, 0.1797, 0], ["Ru", "4i", 0, 0, 0.3634], ["Al", "2b", 0, 0.5, 0.5], ["Al", "2d", 0.5, 0, 0.5]], "relaxed_in": "r²SCAN", "starting_structure": "a guess, made by putting other elements into a known structure and scaling its cell"}, "values": {"filled_shells": {"Sc 3d": {"electrons_per_atom": 1.8, "centre_eV": -1.62, "lower_mark_eV": -3.3, "upper_mark_eV": -0.3}, "Ru 4d": {"electrons_per_atom": 7.6, "centre_eV": -2.34, "lower_mark_eV": -3.3, "upper_mark_eV": -1.1}, "Al 3p": {"electrons_per_atom": 2.8, "centre_eV": -1.95, "lower_mark_eV": -3.8, "upper_mark_eV": -0.5}}, "states_at_the_fermi_level_per_eV_per_atom": 0.75, "mean_states_per_eV_per_atom_in_ranges_from_the_fermi_level": {"−1.5 to 0 eV": 0.8, "−0.3 to 0 eV": 0.72, "0 to 0.3 eV": 0.98, "0 to 1.5 eV": 1.16}, "shares_at_the_fermi_level_percent": {"Sc 3d": 68, "Ru 4d": 10, "Al 3p": 5, "the rest": 17}, "states_at_the_fermi_level_per_eV_per_atom_of_its_element": {"Sc 3d": 0.77, "Ru 4d": 0.33, "Al 3p": 0.31}}, "ground_state": {"method": "r²SCAN", "program": "our DFT code", "energy_above_hull_meV_per_atom": 46, "magnetic_order": "none"}, "notes_on_the_results": {"notes": ["Within 1.5 eV of the Fermi level the density of states, per eV and atom and averaged over about 0.1 eV, is highest (1.65) at +1.25 eV. Within 1.5 eV of the Fermi level it is lowest (0.57) at −0.95 eV."]}, "run_times": {"this_property": ["Our DFT code, r²SCAN single point with density of states (18 atoms, 6×6×6 k-mesh, 11×11×11 k-mesh for the density of states): 2.0 min on 16 vCPUs (Intel Xeon)."]}}